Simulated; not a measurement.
{"formula": "Sr(BF4)(PF6)", "space_group": "P-62m", "property": "phonon spectrum", "method": {"name": "harmonic phonons by finite displacements in r²SCAN", "program": "Our DFT code for the forces and phonopy 4.13 for the interpolation, with our own scripts for the force constants and sums", "known_error": "In our tests of r²SCAN, 11 of 136 crystals with a measured structure had an imaginary mode, and in 7 crystals whose lowest mode was at 20i to 73i cm⁻¹, VASP's lay within 9 cm⁻¹ of it."}, "notes": ["The force constants are from frozen waves at 4 distinct wavevectors, on a superlattice that is at least 11 Å across.", "The LO–TO splitting is from Born charges and ε∞ found by perturbation theory in our DFT code with r²SCAN.", "The optical frequencies at Γ are without the shift of the longitudinal modes.", "The zone's boundary is listed only where a wave doubles the cell.", "The dispersion's lines are in the reciprocal axes of the conventional cell, and run from Γ up to the wave that doubles the primitive cell. A point with * is interpolated, which is least sure for the lowest branches, and can make a real mode imaginary. At ζ = 0 the longitudinal modes have their shift for that direction. Only the lowest and the highest modes are listed, and … stands for the rest.", "A negative frequency is an imaginary one.", "The remaining notes are on the crystal's structure and ground state.", "The gap of a halide in r²SCAN is typically 25 to 35% too narrow, by our tests."], "caution": "Some of these results are doubtful; see the notes after them.", "values": {"has_imaginary_modes": true, "most_imaginary_frequency_cm-1": -45, "most_imaginary_at": "L", "highest_frequency_cm-1": 1151, "optical_frequencies_at_gamma_cm-1": [-39, -30, -30, 34, 34, 37, 60, 60, 67, 67, 67, 70, 75, 79, 79, 79, 80, 80, 81, 86, 86, 93, 93, 101, 102, 102, 111, 111, 117, 119, 126, 128, 128, 137, 138, 138, 168, 168, 171, 178, 178, 179, 294, 294, 296, 298, 298, 299, 311, 312, 312, 341, 346, 346, 346, 346, 354, 441, 441, 444, 463, 463, 464, 464, 464, 464, 526, 526, 526, 526, 528, 531, 532, 535, 535, 538, 538, 539, 543, 543, 547, 551, 551, 554, 555, 555, 561, 564, 564, 581, 741, 741, 742, 774, 774, 779, 779, 793, 805, 805, 808, 838, 869, 896, 896, 1045, 1045, 1048, 1048, 1064, 1064, 1073, 1089, 1127], "highest_longitudinal_frequency_at_gamma_cm-1": 1135, "frequencies_at_zone_boundary_cm-1": {"L": [-45, -36, -9, 5, 39, 43, 50, 51, 54, 54, 61, 63, 64, 68, 70, 72, 75, 78, 80, 81, 81, 82, 84, 87, 92, 93, 97, 98, 100, 102, 107, 108, 114, 131, 139, 142, 147, 147, 149, 151, 164, 170, 172, 174, 194, 294, 295, 296, 297, 298, 298, 312, 312, 313, 341, 346, 346, 346, 346, 354, 440, 441, 442, 464, 464, 464, 464, 464, 464, 524, 525, 526, 528, 530, 530, 532, 534, 535, 538, 539, 541, 543, 551, 553, 555, 556, 557, 557, 560, 564, 564, 566, 566, 741, 741, 741, 774, 790, 790, 804, 805, 805, 806, 812, 826, 874, 879, 882, 1047, 1048, 1054, 1062, 1062, 1073, 1082, 1089, 1147], "A": [-43, -43, 35, 35, 44, 44, 45, 46, 50, 50, 60, 62, 67, 67, 68, 72, 74, 74, 75, 75, 81, 89, 89, 90, 90, 100, 100, 104, 106, 106, 110, 110, 111, 117, 130, 131, 132, 152, 152, 161, 166, 166, 178, 178, 196, 294, 294, 297, 297, 297, 298, 312, 312, 313, 342, 346, 346, 346, 346, 353, 440, 440, 443, 463, 464, 464, 464, 464, 464, 525, 525, 526, 526, 530, 532, 535, 535, 535, 538, 540, 540, 542, 542, 553, 553, 555, 555, 557, 562, 563, 563, 570, 573, 741, 741, 742, 774, 774, 787, 787, 805, 805, 807, 816, 869, 870, 882, 882, 1046, 1046, 1060, 1060, 1062, 1062, 1071, 1100, 1151], "M": [-17, 17, 20, 22, 22, 36, 38, 43, 46, 49, 50, 57, 65, 66, 66, 68, 69, 70, 78, 80, 81, 83, 84, 87, 88, 93, 95, 101, 104, 106, 106, 121, 122, 123, 127, 130, 137, 145, 157, 162, 175, 178, 179, 182, 205, 294, 295, 295, 298, 298, 298, 311, 312, 312, 343, 345, 346, 346, 346, 354, 441, 442, 443, 463, 463, 464, 464, 464, 464, 525, 526, 526, 526, 531, 532, 532, 534, 535, 537, 539, 540, 542, 544, 546, 551, 552, 553, 554, 558, 560, 565, 570, 573, 741, 741, 742, 774, 778, 781, 787, 805, 805, 808, 816, 830, 877, 890, 916, 1045, 1046, 1049, 1050, 1058, 1072, 1107, 1114, 1130]}, "dispersion_cm-1": {"(ζ, 0, 0)": {"ζ = 0": [-39, -30, -30, 0, 0, 0, 34, 34, 37, 60, 61, 67, 67, 68, 70, 75, 79, 79, 79, "…", 1064, 1073, 1089, 1119, 1127], "ζ = 1/4*": [-32, -25, -19, 22, 26, 30, 38, 40, 42, 49, 51, 63, 63, 69, 71, "…", 1061, 1073, 1099, 1117, 1129], "ζ = 1/2": [-17, 17, 20, 22, 22, 36, 38, 43, 46, 49, 50, 57, 65, 66, 66, "…", 1058, 1072, 1107, 1114, 1130]}, "(ζ, ζ, 0)": {"ζ = 0": [-39, -30, -30, 0, 0, 0, 34, 34, 37, 60, 61, 67, 67, 68, 70, 75, 79, 79, 79, "…", 1064, 1073, 1089, 1119, 1127], "ζ = 1/3*": [-14, 24, 24, 24, 24, 24, 43, 43, 47, 48, 51, 51, 64, 64, 69, 70, 73, 73, 75, 77, 77, 80, "…", 1049, 1054, 1054, 1072, 1111, 1111, 1131], "ζ = 1/2": [-17, 17, 20, 22, 22, 36, 38, 43, 46, 49, 50, 57, 65, 66, 66, "…", 1058, 1072, 1107, 1114, 1130]}, "(0, 0, ζ)": {"ζ = 0": [-39, -30, -30, 0, 0, 0, 34, 34, 37, 60, 60, 67, 67, 68, 70, 75, 79, 79, 80, 80, 80, 81, 86, 86, "…", 1048, 1048, 1064, 1064, 1089, 1127, 1135], "ζ = 1/4*": [-32, -32, -22, 27, 27, 39, 39, 47, 55, 55, 58, 58, 62, 68, 70, 70, 70, 73, 75, 82, 82, 90, "…", 1054, 1054, 1062, 1062, 1080, 1112, 1144], "ζ = 1/2": [-43, -43, 35, 35, 44, 44, 45, 46, 50, 50, 60, 62, 67, 67, 68, 72, 74, 74, 75, 75, 81, 89, 89, "…", 1060, 1060, 1062, 1062, 1071, 1100, 1151]}}, "density_of_states": {"bin_width_cm-1": 100, "percent_of_modes": [21, 15, 5, 8, 8, 21, 0, 6, 7, 0, 6, 2], "percent_imaginary": 2.3}, "mean_frequency_cm-1": null, "zero_point_energy_meV_per_atom": null, "vibrational_entropy_J_per_K_mol_atoms": null, "isochoric_heat_capacity_J_per_K_mol_atoms": null}, "structure": {"cell": {"a": 10.005, "c": 5.909}, "sites": [["Sr", "1a", 0, 0, 0], ["Sr", "2d", "1/3", "2/3", 0.5], ["B", "3g", 0.2485, 0, 0.5], ["P", "3f", 0.5589, 0, 0], ["F", "3f", 0.4006, 0, 0], ["F", "3f", 0.7199, 0, 0], ["F", "6i", 0.1685, 0, 0.3064], ["F", "6k", 0.1312, 0.3955, 0.5], ["F", "12l", 0.1329, 0.6268, 0.1942]], "relaxed_in": "r²SCAN", "starting_structure": "a guess, made by putting other elements into another crystal's structure, and relaxing or resizing it with learned potentials"}, "ground_state": {"method": "r²SCAN", "program": "our DFT code", "energy_above_hull_meV_per_atom": 0, "magnetic_order": "none"}, "notes_on_the_results": {"notes": ["There are imaginary modes at 4 of the 4 wavevectors that were calculated. The lowest calculated mode is 45i cm⁻¹ at L. It has 100% of its kinetic energy on F. F moves furthest. So the crystal would distort at 0 K, unless zero-point motion prevents it. Heat can make such a structure stable, which harmonic phonons can't show.", "The sums over the modes don't count as values, since they need every mode to be real. With every imaginary mode, which is 2.3% of all, taken as a real one of the same size, the sums over the zone give a mean frequency of 410 cm⁻¹, a zero-point energy of 76.2 meV per atom, and at 298 K an entropy of 23.4 and a heat capacity of 17.6 J/(K·mol of atoms). The lowest gap in the spectrum runs from 212 to 294 cm⁻¹."]}, "run_times": {"this_property": ["Our DFT code, r²SCAN single point (39 atoms, 48 k-points): 53 s on 4 vCPUs (AMD EPYC).", "Our DFT code, r²SCAN single point, 105 runs: from 19 s (39 atoms, 48 k-points) to 87 s (78 atoms, 24 k-points) on 16 vCPUs, summing to 89 min.", "Our DFT code, r²SCAN DFPT permittivity and Born charges with their ground state (39 atoms, 36 k-points, further k-points of its own for the field's response): 25 s on 16 vCPUs (AMD EPYC).", "phonopy, phonon spectrum and thermal properties from given force constants (39 atoms): 8 s on 4 vCPUs (AMD EPYC).", "phonopy, phonon density of states from given force constants (39 atoms): 4 s on 4 vCPUs (AMD EPYC).", "phonopy, phonon dispersion from given force constants (39 atoms): 2 s on 4 vCPUs (AMD EPYC).", "Together these used 24 vCPU-hours."]}}